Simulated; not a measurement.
{"formula": "InW3O9", "space_group": "P6mm", "property": "electron–phonon coupling and superconductivity", "method": {"name": "An attempt at harmonic phonons and their coupling to the electrons by linear response in r²SCAN, without spin–orbit coupling", "program": "dft", "known_error": "In our tests, several metals that have been made had an imaginary phonon in PBEsol, and of the 48 that didn't, three had one in r²SCAN."}, "structure": {"cell": {"a": 7.408, "c": 3.8}, "sites": [["In", "1a", 0, 0, 0], ["W", "3c", 0.5, 0, 0.2295], ["O", "3c", 0.5, 0, 0.7259], ["O", "6e", 0.2109, 0.7891, 0.2239]], "relaxed_in": "r²SCAN", "starting_structure": "a guess, made by putting other elements into another crystal's structure, and relaxing or resizing it with learned potentials"}, "values": {"electron_phonon_coupling_lambda": null, "superconducting_temperature_K": null}, "ground_state": {"method": "r²SCAN", "program": "dft", "energy_above_hull_meV_per_atom": 11, "magnetic_order": "none"}, "notes_on_the_results": {"notes": ["No value is given. In r²SCAN it has an imaginary harmonic phonon, of 6.4i meV at Γ. The crystal may distort, or be held by its atoms' own motion, or the functional may be wrong. Over the two modes of that frequency, O has 61% of the atoms' mean square displacement and In 38%. That displacement is 100% in the plane of a and b. Of the mean square motion between O and its nearest neighbours (W), 18% is along the bonds and the rest across them. Spin–orbit coupling is left out, which may matter with W.", "The remaining notes are on the crystal's structure and ground state.", "The ground state's Fermi level lies about 1.1 eV above a gap of about 0.9 eV, with 1 electron between them for every 13 atoms."]}, "run_times": {"this_property": ["r²SCAN single point (13 atoms, 54 k-points): 7 s on 4 vCPUs (AMD EPYC).", "r²SCAN relaxation, 2 runs (13 atoms, 4 steps): 8 s (250 k-points) and 13 s (637 k-points) on 16 vCPUs (AMD EPYC).", "r²SCAN DFPT electron–phonon coupling with its ground state, Boltzmann resistivity and Eliashberg equations, stopped early after an imaginary phonon (13 atoms, 324 k-points, 12-point q-mesh): 5.8 min on 60 vCPUs (Intel Xeon).", "Together these used 5.9 vCPU-hours."]}}